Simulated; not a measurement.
{"formula": "Hf8Pd3Ag", "space_group": "P4/mmm", "property": "orbital make-up of the electronic states", "method": {"name": "r²SCAN, with Löwdin's projections of the states", "program": "our DFT code", "known_error": "In our tests on 61 crystals, our DFT code and VASP agreed within 0.05 eV on a centre and 1 point on a share nine times in ten, but another choice of orbitals often changes a share by 10 to 60% of itself, and typically moves a centre by 0.1 eV, or by 0.3 for an early metal's d and 0.7 for a metal's p."}, "notes": ["Our DFT code projects the states on free atoms' orbitals, made orthogonal by Löwdin's method, and our own script averages over energy, so counts and shares are approximate.", "A shell's centre is the mean energy of the middle 80% of its filled states, over all its element's atoms, and its marks are the means around their 10% and 90% points. Its count includes its share of the bonds, so a formally empty shell has one too.", "Energies are from the Fermi level, and states are counted down to −12 eV, or −17 for Hf 5d. A shell may have gaps between its marks, so its centre is a mean and needn't be a level. Weight in a distant band can pull a mark far out, and the centre too.", "Densities of states are of both spins, and are converged to about 5%, except beside narrow peaks and in dips. Those at the Fermi level are averaged over about 0.1 eV, so beside a steep edge they take in its tail.", "The rest of the states lies in shells that aren't named, such as most elements' outer s, or in no orbital, as between the atoms. Most metals' empty p shells aren't projected on, so their neighbours' counts and shares take in part of that weight.", "These states are calculated without spin–orbit coupling, which would split Hf 5d."], "structure": {"cell": {"a": 3.255, "c": 22.181}, "sites": [["Hf", "2g", 0, 0, 0.1678], ["Hf", "2g", 0, 0, 0.323], ["Hf", "2h", 0.5, 0.5, 0.0777], ["Hf", "2h", 0.5, 0.5, 0.4134], ["Pd", "1a", 0, 0, 0], ["Pd", "2h", 0.5, 0.5, 0.2459], ["Ag", "1b", 0, 0, 0.5]], "relaxed_in": "r²SCAN", "starting_structure": "a guess, made by putting other elements into another crystal's structure, and relaxing or resizing it with learned potentials"}, "values": {"filled_shells": {"Hf 5d": {"electrons_per_atom": 3.0, "centre_eV": -1.83, "lower_mark_eV": -4.6, "upper_mark_eV": -0.4}, "Pd 4d": {"electrons_per_atom": 9.2, "centre_eV": -3.94, "lower_mark_eV": -4.9, "upper_mark_eV": -2.3}, "Ag 4d": {"electrons_per_atom": 9.7, "centre_eV": -5.43, "lower_mark_eV": -6.0, "upper_mark_eV": -4.5}}, "states_at_the_fermi_level_per_eV_per_atom": 0.54, "mean_states_per_eV_per_atom_in_ranges_from_the_fermi_level": {"−1.5 to 0 eV": 0.96, "−0.3 to 0 eV": 0.59, "0 to 0.3 eV": 0.61, "0 to 1.5 eV": 0.72}, "shares_at_the_fermi_level_percent": {"Hf 5d": 68, "Pd 4d": 11, "Ag 4d": 1, "the rest": 20}, "states_at_the_fermi_level_per_eV_per_atom_of_its_element": {"Hf 5d": 0.56, "Pd 4d": 0.23, "Ag 4d": 0.049}}, "ground_state": {"method": "r²SCAN", "program": "our DFT code", "energy_above_hull_meV_per_atom": 2, "magnetic_order": "none"}, "notes_on_the_results": {"notes": ["Within 1.5 eV of the Fermi level the density of states, per eV and atom and averaged over about 0.1 eV, is highest (1.88) at −0.95 eV. It stays above half of that from −1.28 to −0.73 eV. Within 1.5 eV of the Fermi level it is lowest (0.38) at +0.50 eV."]}, "run_times": {"this_property": ["Our DFT code, r²SCAN single point with density of states (12 atoms, 363 k-points, 1,200-point k-mesh for the density of states): 32 s on 16 vCPUs (AMD EPYC)."]}}